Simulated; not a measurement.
{"material": "Fm-3m CsH(100) on F-43m InSb(110)", "family": "junctions of semiconductors and insulators", "design": {"substrate": "InSb", "film": "CsH", "fit": 1}, "method": "One abrupt interface between two stoichiometric slabs in vacuum, at 0 K, with the film strained to the substrate. Indices are on the axes of each space group's standard setting. Each crystal was relaxed beforehand in r²SCAN+rVV10 in VASP. The learned potential PET-MAD ranked its faces and endings, and with D3 chose the arrangement, and but for magnetic metals and some other magnets set the film's thinning and inner displacements and each slab's far face, which DFT holds as they are. r²SCAN+rVV10 in our DFT code (PAW, 480 eV, dipole correction) relaxed up to 6 Å on each side of the interface, and the same atoms of each slab alone, for up to three pairs of endings. The values are those of the pair with the highest work of separation less the cost of its two cuts, which is the potential's less what the bare slabs gain in DFT. Band edges are those of the unstrained bulk crystals in HSE06, plus any spin–orbit shift from r²SCAN in VASP, lined up by the atoms' potentials in each slab's middle, and followed to the interface along any field there.", "check_against_measurements": {"summary": "The valence offsets were compared with published measurements on 103 pairs, whatever face was measured, and the conduction offsets on 40, many of them derived from measured gaps. They were 0.91 and 0.93 eV off (root mean square). Half of the valence offsets were within 0.38 eV, but 19 missed by over 1 eV, and the worst by 3.9 eV. Sorted afterwards, those with a face that is said to be made neutral by a partly filled plane, or with a warning of a field, did no better than predicting no change, and those with a gap of over 6 eV were about 1.2 eV off. The work and the dipole are unchecked. About a fifth of the library was added after this comparison: most of its magnets, ordered alloys and semimetals, every crystal of over 24 atoms, and those with Pr, Nd or a noble gas.", "properties": {"valence offset": {"bar": "missed, with a mean error in a change of 0.92 eV, against a bar of 0.35 and 1.76 for predicting no change", "least_change_taken_as_resolved": "0.95 eV"}, "conduction offset": {"bar": "missed, with a mean error in a change of 0.70 eV, against a bar of 0.35 and 1.42 for predicting no change", "least_change_taken_as_resolved": "0.95 eV"}}}, "known_limit": "Our DFT code often warns that a k-mesh, which is shifted off Γ, lacks the crystal's symmetry. For 107 bulk crystals with that warning, the HSE06 gaps were within 0.1 eV of VASP's. Its effect on the slabs is untested.", "warnings": ["Nothing tests how far the two crystals would react in time, or whether this interface could be grown. Other faces, endings or oxygen contents can give very different values."], "caution": "Some of these results are doubtful; see the notes after them.", "substrate": {"formula": "InSb", "space_group": "F-43m", "lattice_lengths_A": [6.528, 6.528, 6.528], "face": "(110)", "cells_in_the_ending": 1, "outer_planes_before_relaxing": "InSb, InSb at 2.3 Å", "on_the_relaxed_bare_face": "each element's outermost atom lies at a depth of 0.0 Å for Sb and 0.8 Å for In", "hse06_gap_eV": 0.09, "r2scan_rvv10_gap_without_spin_orbit_coupling_eV": 0.09, "spin_orbit_coupling_included": true, "bare_ionisation_energy_eV": 4.59, "bare_electron_affinity_eV": 4.51}, "film": {"formula": "CsH", "space_group": "Fm-3m", "lattice_lengths_A": [6.315, 6.315, 6.315], "face": "(100)", "cells_in_the_ending": 1, "outer_planes_before_relaxing": "CsH, CsH at 3.2 Å", "on_the_relaxed_bare_face": "each element's outermost atom lies at a depth of 0.0 Å for Cs and 0.1 Å for H", "note": "The lattice lengths are the unstrained crystal's, and the bare levels the strained film's.", "hse06_gap_eV": 3.22, "r2scan_rvv10_gap_without_spin_orbit_coupling_eV": 2.56, "spin_orbit_coupling_included": true, "bare_ionisation_energy_eV": 3.66, "bare_electron_affinity_eV": 0.44}, "fit": "3 cells of CsH(100) on 2 of InSb(110), with [011] along [1-10], in 60.3 Å² and 76 atoms; the film is strained by +3.4% and −2.5% in the plane and +0.2% along its normal", "values": {"valence_offset_eV": -1.09, "conduction_offset_eV": 2.04, "work_of_separation_J_per_m2": 0.49, "shortest_distance_across_A": 1.79, "interface_dipole_eV": -2.03, "alignment": "straddling (type I), with the lower conduction edge in InSb and the higher valence edge in InSb"}, "standard_errors": {}, "definitions": {"valence_offset_eV": "The film's valence edge less the substrate's.", "conduction_offset_eV": "The film's conduction edge less the substrate's.", "work_of_separation_J_per_m2": "The energy to part the interface into two relaxed slabs, with the film still strained.", "shortest_distance_across_A": "The shortest distance between an atom of the substrate and one of the film.", "interface_dipole_eV": "How far joining raises the film's levels against the substrate's, from where a common vacuum level puts them."}, "search": ["the learned potential PET-MAD, with D3's dispersion, relaxed 32 placings, and has a work of separation of 0.53 J/m² for this one", "InSb ends, before relaxing and in one cell of its face, in InSb, InSb at 2.3 Å", "CsH ends, before relaxing and in one cell of its face, in CsH, CsH at 3.2 Å"], "other_endings": [], "bonding": "shortest distance across 1.79 Å (H–In, the film's atom first); contacts within 1.17 times their covalent radii and 0.7 Å of both atoms' shortest: H–In 1.7 per nm² at 1.79 Å, Cs–Sb 10.0 per nm² at 3.96–4.35 Å, Cs–In 1.7 per nm² at 4.13 Å", "structure": {"cell_A": [[4.616, 0.0, 0.0], [0.0, 13.055, 0.0], [0.0, 0.0, 53.76]], "symbols": "In Sb In Sb In Sb In Sb In Sb In Sb In Sb In Sb In Sb In Sb In Sb In Sb In Sb In Sb In Sb In Sb In Sb In Sb In Sb In Sb Cs H Cs H Cs H Cs H Cs H Cs H Cs H Cs H Cs H Cs H Cs H Cs H Cs H Cs H Cs H Cs H Cs H Cs H", "substrate_atoms": 40, "positions_from_the_learned_potential_A": [[2.3, 3.73, 7.58], [0.0, 5.1, 6.76], [0.01, 13.0, 9.26], [2.31, 1.58, 9.35], [2.31, 3.26, 11.63], [0.0, 4.9, 11.63], [0.0, 0.0, 13.94], [2.31, 1.63, 13.94], [2.31, 3.26, 16.24], [0.0, 4.9, 16.24], [0.0, 0.0, 18.55], [2.31, 1.63, 18.55], [2.31, 3.26, 20.86], [0.0, 4.9, 20.86], [0.0, 0.0, 23.17], [2.31, 1.63, 23.17], [2.29, 3.3, 25.48], [4.6, 4.92, 25.46], [4.59, 0.44, 27.06], [2.28, 1.76, 27.94], [2.3, 10.26, 7.58], [0.0, 11.63, 6.76], [0.01, 6.47, 9.26], [2.31, 8.11, 9.35], [2.31, 9.79, 11.63], [0.0, 11.42, 11.63], [0.0, 6.53, 13.94], [2.31, 8.16, 13.94], [2.31, 9.79, 16.24], [0.0, 11.42, 16.24], [0.0, 6.53, 18.55], [2.31, 8.16, 18.55], [2.31, 9.79, 20.86], [0.0, 11.42, 20.86], [0.0, 6.53, 23.17], [2.31, 8.16, 23.17], [2.29, 9.65, 25.58], [4.6, 11.29, 25.39], [4.6, 6.69, 27.66], [2.29, 8.3, 28.03], [2.17, 3.01, 47.0], [4.48, 0.83, 46.93], [4.49, 5.2, 43.84], [2.17, 3.01, 43.86], [2.17, 3.01, 40.67], [4.48, 5.19, 40.67], [4.48, 5.19, 37.5], [2.17, 3.01, 37.5], [2.26, 3.13, 34.12], [4.45, 5.48, 34.56], [2.31, 4.8, 30.49], [4.61, 3.35, 31.85], [2.17, 11.71, 47.0], [4.48, 9.53, 46.93], [4.49, 0.85, 43.84], [2.17, 11.71, 43.86], [2.17, 11.72, 40.67], [4.48, 0.84, 40.67], [4.48, 0.84, 37.5], [2.17, 11.72, 37.5], [2.19, 11.72, 34.36], [4.49, 0.74, 34.35], [4.55, 0.6, 31.18], [2.24, 11.63, 31.35], [2.17, 7.36, 47.0], [4.48, 5.18, 46.93], [4.49, 9.55, 43.84], [2.17, 7.36, 43.86], [2.17, 7.36, 40.67], [4.48, 9.54, 40.67], [4.48, 9.54, 37.5], [2.17, 7.36, 37.5], [2.16, 7.42, 34.45], [4.47, 9.52, 34.12], [4.57, 9.74, 30.87], [4.61, 5.6, 29.07]], "relaxed_positions_A": [[2.3, 3.73, 7.58], [0.0, 5.1, 6.76], [0.01, 13.0, 9.26], [2.31, 1.58, 9.35], [2.31, 3.26, 11.63], [0.0, 4.9, 11.63], [0.0, 0.0, 13.94], [2.31, 1.63, 13.94], [2.31, 3.26, 16.24], [0.0, 4.9, 16.24], [0.0, 0.0, 18.55], [2.31, 1.63, 18.55], [2.31, 3.26, 20.86], [0.0, 4.9, 20.86], [0.0, 0.0, 23.17], [2.31, 1.63, 23.17], [2.3, 3.28, 25.49], [4.61, 4.92, 25.47], [4.6, 0.43, 27.1], [2.29, 1.79, 27.96], [2.3, 10.26, 7.58], [0.0, 11.63, 6.76], [0.01, 6.47, 9.26], [2.31, 8.11, 9.35], [2.31, 9.79, 11.63], [0.0, 11.42, 11.63], [0.0, 6.53, 13.94], [2.31, 8.16, 13.94], [2.31, 9.79, 16.24], [0.0, 11.42, 16.24], [0.0, 6.53, 18.55], [2.31, 8.16, 18.55], [2.31, 9.79, 20.86], [0.0, 11.42, 20.86], [0.0, 6.53, 23.17], [2.31, 8.16, 23.17], [2.3, 9.66, 25.59], [4.61, 11.31, 25.4], [4.6, 6.69, 27.67], [2.29, 8.3, 28.02], [2.18, 3.02, 46.97], [4.48, 0.84, 46.89], [4.49, 5.21, 43.81], [2.17, 3.03, 43.82], [2.18, 3.03, 40.64], [4.48, 5.2, 40.64], [4.48, 5.2, 37.47], [2.18, 3.03, 37.47], [2.23, 3.12, 34.19], [4.45, 5.47, 34.46], [2.32, 4.81, 30.62], [4.63, 3.36, 31.79], [2.18, 11.73, 46.97], [4.48, 9.55, 46.89], [4.49, 0.86, 43.81], [2.17, 11.73, 43.82], [2.18, 11.73, 40.64], [4.48, 0.85, 40.64], [4.48, 0.85, 37.47], [2.18, 11.73, 37.47], [2.19, 11.72, 34.39], [4.49, 0.77, 34.31], [4.55, 0.6, 31.23], [2.24, 11.64, 31.32], [2.18, 7.38, 46.97], [4.48, 5.2, 46.89], [4.49, 9.56, 43.81], [2.17, 7.38, 43.82], [2.18, 7.38, 40.64], [4.48, 9.55, 40.64], [4.48, 9.55, 37.47], [2.18, 7.38, 37.47], [2.16, 7.42, 34.49], [4.48, 9.52, 34.08], [4.56, 9.76, 30.91], [4.62, 5.58, 29.08]], "largest_force_eV_per_A": 0.054}, "notes_on_the_results": {"warnings": ["r²SCAN inverts InSb's bands, at least with spin–orbit coupling, so its shifts are those of its p and s levels at Γ, which were told apart once beforehand. Its edges are less sure for that.", "The joined cell has rearranged, moving an atom of H in CsH by 3.5 Å, and another search could end elsewhere.", "The crystals have begun to react or mix, and the values include that. These atoms have lost at least half of their shortest bonds to their own crystal, and are bonded to the other: 1 H of CsH (from Cs to In)."]}, "run_times": ["structure search with the learned potential PET-MAD and D3 (76 atoms): 176 s on 16 vCPUs (AMD EPYC).", "r²SCAN+rVV10 potentials and edges of a bulk crystal in our DFT code, 2 runs (2 atoms): 3 to 5 s each on 16 vCPUs (AMD EPYC).", "HSE06 band edges of a bulk crystal in our DFT code, 2 runs (2 atoms): 4 to 6 s each on 16 vCPUs (AMD EPYC).", "r²SCAN+rVV10 relaxation of a slab in our DFT code, 3 runs (36 to 76 atoms): 19 to 150 s each on 16 vCPUs (AMD EPYC, Intel Xeon).", "r²SCAN+rVV10 single point of a slab in our DFT code, 3 runs (36 to 76 atoms): 27 to 75 s each on 16 vCPUs (AMD EPYC, Intel Xeon)."]}